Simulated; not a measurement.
{"material": "Cmcm TiSi₂(021) on Pnma LaCrO₃(001)", "family": "metals on semiconductors and insulators", "design": {"substrate": "LaCrO3", "film": "TiSi2 Cmcm", "fit": 1}, "method": "One abrupt interface between two stoichiometric slabs in vacuum, at 0 K, with the film strained to the substrate. Indices are on the axes of each space group's standard setting. Each crystal was relaxed beforehand in r²SCAN+rVV10 in VASP. The learned potential PET-MAD ranked its faces and endings, and with D3 chose the arrangement, and but for magnetic metals and some other magnets set the film's thinning and inner displacements and each slab's far face, which DFT holds as they are. r²SCAN+rVV10 in our DFT code (PAW, 480 eV, dipole correction) relaxed up to 6 Å on each side of the interface, and the same atoms of each slab alone, for up to three pairs of endings. The values are those of the pair with the highest work of separation less the cost of its two cuts, which is the potential's less what the bare slabs gain in DFT. Band edges are those of the unstrained bulk crystals in HSE06, plus any spin–orbit shift from r²SCAN in VASP, lined up by the atoms' potentials in each slab's middle, and followed to the interface along any field there.", "check_against_measurements": {"summary": "The barriers were compared with published measurements on 249 pairs, whatever face was measured and with a pair's two barriers related by its measured gap, and were 0.45 eV off for electrons and 0.53 for holes (root mean square), with the largest misses on wide gaps. Their differences between two substrates under one metal beat predicting none, though for electrons only narrowly without the gaps of over 5 eV, but those between two metals on one substrate didn't: they were 0.44 eV off against 0.38, though 70% of those measured at 0.2 eV or more had the right sign. The works were compared with those of 62 pairs, mostly from liquid drops on ceramics or glass and then raised by 28% (the median by which the solid metals' calculated surface energies exceed their liquids' measured surface tensions), and were 0.76 J/m² too high on average, most of all on nitrides, SiC and diamond, and their differences were worse than predicting none (1.04 against 0.54 J/m²). The dipole is unchecked. Where two metals' barriers were calculated to differ by 0.65 eV or more, the measured difference was typically a third of that, so a ranking of metals is the calculation's, and may not hold in real contacts. The 25 electron barriers that were calculated at 0.6 eV or less, with 1.5 eV or more for holes, were 0.5 eV too low on average. About a fifth of the library was added after this comparison: most of its magnets, ordered alloys and semimetals, every crystal of over 24 atoms, and those with Pr, Nd or a noble gas. Eleven electron barriers with those metals, seven of them Cr's, were then 0.77 eV off, or 0.43 without Cr on BN, which was 2.2 eV too low. Three more were stopped unfinished.", "properties": {"electron barrier": {"bar": "missed, with an error in a change of substrate of 0.63 eV, against a bar of 0.40 and 1.31 for predicting no change", "least_change_taken_as_resolved": "0.65 eV"}, "hole barrier": {"bar": "missed, with an error in a change of substrate of 0.80 eV, against a bar of 0.40 and 1.71 for predicting no change", "least_change_taken_as_resolved": "0.8 eV"}}, "failed": {"a barrier's change between two metals on one substrate": "an error of 0.44 eV, against a bar of 0.40 and 0.38 for predicting no change", "work of separation": "an error in a change of 1.04 J/m², against a bar of 0.45 and 0.54 for predicting no change"}}, "known_limit": "Against measurements of liquid metals on crystals with a gap, this method's works of separation did worse than predicting no change. They are those of ideal, clean faces, and can be many times the measured ones, above all on diamond, SiC and nitrides.", "warnings": ["HSE06 can miss a magnet's gap by over 1 eV. It makes those of iron(III)'s and chromium(III)'s oxides too wide, and those of manganese(II)'s compounds too narrow.", "Nothing tests how far the two crystals would react in time, or whether this interface could be grown. Other faces, endings or oxygen contents can give very different values."], "caution": "Some of these results are doubtful; see the notes after them.", "substrate": {"formula": "LaCrO3", "space_group": "Pnma", "lattice_lengths_A": [5.47, 7.74, 5.513], "face": "(001)", "cells_in_the_ending": 1, "outer_planes_before_relaxing": "O₂, O at 0.9 Å, La₂Cr₂ at 1.2 Å, O at 1.6 Å (the cut goes through a plane of O₄, and leaves it partly filled, with O₂)", "on_the_relaxed_bare_face": "each element's outermost atom lies at a depth of 0.0 Å for O, 0.9 Å for La and 1.0 Å for Cr", "space_group_note": "The group is that without the spins. The cell was relaxed in a magnetic order of lower symmetry.", "hse06_gap_eV": 4.41, "r2scan_rvv10_gap_without_spin_orbit_coupling_eV": 2.45, "spin_orbit_coupling_included": false, "bare_ionisation_energy_eV": 6.26, "bare_electron_affinity_eV": 1.85}, "film": {"formula": "TiSi2", "space_group": "Cmcm", "lattice_lengths_A": [3.522, 13.501, 3.563], "face": "(021)", "cells_in_the_ending": 1, "outer_planes_before_relaxing": "Si, Si at 0.4 Å, Ti₂ at 1.2 Å, Si at 1.9 Å", "on_the_relaxed_bare_face": "each element's outermost atom lies at a depth of 0.0 Å for Si and 1.0 Å for Ti", "note": "The lattice lengths are the unstrained crystal's, and the bare levels the strained film's.", "bare_work_function_eV": 4.97}, "fit": "3 cells of TiSi₂(021) on 2 of LaCrO₃(001), with [3-12] along [110], in 84.7 Å² and 212 atoms; the film is strained by +3.5% and +1.4% in the plane and −1.1% along its normal", "values": {"electron_barrier_eV": 1.87, "hole_barrier_eV": 2.54, "work_of_separation_J_per_m2": 1.61, "shortest_distance_across_A": 1.67, "interface_dipole_eV": 1.25}, "standard_errors": {"work_of_separation_J_per_m2": 0.04, "electron_barrier_eV": 0.22, "hole_barrier_eV": 0.22, "interface_dipole_eV": 0.14, "shortest_distance_across_A": 0.01}, "definitions": {"electron_barrier_eV": "The substrate's conduction edge less the Fermi level.", "hole_barrier_eV": "The Fermi level less the substrate's valence edge.", "work_of_separation_J_per_m2": "The energy to part the interface into two relaxed slabs, with the film still strained.", "shortest_distance_across_A": "The shortest distance between an atom of the substrate and one of the film.", "interface_dipole_eV": "How far joining raises the film's levels against the substrate's, from where a common vacuum level puts them.", "standard_errors": "Rough allowances for tied endings, a field in a slab, charge in r²SCAN's bands or a semimetal's gap on the k-mesh. They aren't statistical, and leave out the method's own error."}, "search": ["the learned potential PET-MAD, with D3's dispersion, relaxed 30 placings of 2 pairs of endings, and has a work of separation of 1.80 J/m² for this one", "LaCrO₃ ends, before relaxing and in one cell of its face, in O₂, O at 0.9 Å, La₂Cr₂ at 1.2 Å, O at 1.6 Å (the cut goes through a plane of O₄, and leaves it partly filled, with O₂)", "TiSi₂ ends, before relaxing and in one cell of its face, in Si, Si at 0.4 Å, Ti₂ at 1.2 Å, Si at 1.9 Å", "the potential has no spin, and was given Ga in place of Cr"], "other_endings": ["in the same DFT with LaCrO₃ ending in O₂, O at 1.1 Å, La₂Cr₂ at 1.5 Å, O at 1.9 Å (the cut goes through a plane of O₄, and leaves it partly filled, with O₂), which ranks 0.01 J/m² behind: electron barrier 1.43 eV, hole barrier 2.98 eV, dipole +1.53 eV and work of separation 1.53 J/m², with a bare ionisation energy of 6.42 eV for LaCrO₃ and Si–O nearest across (its joined cell's furthest atom, of O, moved 2.24 Å; less sure, for a rearranged joined cell)", "another pair of endings ties with the first, in this ranking or in the potential's alone, so its values could have come first"], "bonding": "shortest distance across 1.67 Å (Si–O, the film's atom first); contacts within 1.17 times their covalent radii and 0.7 Å of both atoms' shortest: Si–O 4.7 per nm² at 1.67–1.74 Å, Ti–O 2.4 per nm² at 2.10–2.24 Å, Si–Cr 2.4 per nm² at 2.44–2.62 Å", "magnetism": ["bulk LaCrO₃ is antiferromagnetic, with 2.7 µB on Cr, which came lowest from 4 collinear starts in VASP's r²SCAN before it was relaxed, by 28 meV for each magnetic atom; longer and non-collinear orders weren't tried, and the real crystal's may differ", "in our DFT code's spheres, which differ from VASP's, its magnetic atoms nearest the interface have 2.3 to 2.7 µB on Cr, against 2.2 µB on Cr at the bare face; inside the slab they have 2.3 µB on Cr", "LaCrO₃'s cells are counted as magnetic ones, and its slab's moments needn't cancel", "LaCrO₃'s edges leave out spin–orbit coupling", "with spins started as in the bulk, the joined cell has 0.1 µB, and its parts 0.0"], "moments_of_the_structures_atoms_bohr_magnetons": [-0.04, 0.04, 0.0, 0.0, 2.23, -2.23, -0.0, -0.0, -0.0, 0.0, -0.0, 0.0, 0.0, -0.0, -2.28, 2.28, -0.0, -0.0, 0.0, -0.0, -0.0, 0.0, 0.0, -0.0, 2.32, -2.32, -0.0, 0.0, 0.0, -0.0, -0.0, 0.0, -0.0, 0.0, -2.32, 2.32, -0.0, -0.0, -0.0, -0.0, 0.0, -0.0, -0.0, 0.0, 2.3, -2.29, 0.0, 0.0, 0.0, -0.0, 0.0, 0.0, 0.0, 0.0, -2.26, 2.27, -0.0, 0.0, -0.01, 0.01, 0.01, 0.0, 0.01, -0.0, 2.34, -2.28, 0.0, 0.0, -0.0, -0.0, -0.04, 0.04, 0.0, 0.0, 2.23, -2.23, -0.0, -0.0, -0.0, 0.0, -0.0, 0.0, 0.0, -0.0, -2.28, 2.28, -0.0, -0.0, 0.0, -0.0, -0.0, 0.0, 0.0, -0.0, 2.32, -2.32, -0.0, 0.0, 0.0, -0.0, -0.0, 0.0, -0.0, 0.0, -2.32, 2.32, -0.0, 0.0, -0.0, -0.0, 0.0, -0.0, 0.0, 0.0, 2.3, -2.3, 0.0, -0.0, 0.01, -0.0, -0.0, 0.0, 0.0, -0.0, -2.27, 2.27, 0.0, -0.0, 0.01, -0.01, -0.0, 0.01, -0.0, -0.0, 2.59, -2.71, -0.01, -0.0, 0.0, -0.0, 0.0, -0.0, -0.0, 0.0, -0.0, -0.0, 0.0, -0.0, 0.0, 0.0, 0.0, -0.0, 0.0, -0.0, 0.0, 0.02, -0.0, 0.0, -0.0, -0.0, -0.03, 0.02, 0.04, -0.02, -0.0, -0.0, 0.01, 0.0, 0.0, -0.0, -0.0, 0.0, -0.0, -0.0, 0.0, 0.0, -0.0, -0.0, 0.0, -0.01, 0.0, 0.0, -0.01, -0.0, 0.01, 0.07, -0.0, 0.0, -0.0, -0.0, -0.0, 0.0, -0.0, 0.0, -0.0, -0.0, 0.0, 0.0, 0.0, -0.0, 0.0, -0.0, 0.0, 0.02, 0.0, -0.0, -0.0, -0.0, 0.01, 0.03, -0.0, -0.01], "structure": {"cell_A": [[5.47, 7.74, 0.0], [-5.47, 7.74, 0.0], [0.0, 0.0, 44.8]], "symbols": "O O O La Cr Cr La O O O O O O La Cr Cr La O O O O O O La Cr Cr La O O O O O O La Cr Cr La O O O O O O La Cr Cr La O O O O O O La Cr Cr La O O O O O O La Cr Cr La O O O O O O La Cr Cr La O O O O O O La Cr Cr La O O O O O O La Cr Cr La O O O O O O La Cr Cr La O O O O O O La Cr Cr La O O O O O O La Cr Cr La O O O O O O La Cr Cr La O O O Si Si Ti Ti Si Si Si Si Ti Ti Si Si Si Si Ti Ti Si Si Si Si Ti Ti Si Si Si Si Ti Ti Si Si Si Si Ti Ti Si Si Si Si Ti Ti Si Si Si Si Ti Ti Si Si Si Si Ti Ti Si Si Si Si Ti Ti Si Si Si Si Ti Ti Si Si Si Si Ti Ti Si Si", "substrate_atoms": 140, "positions_from_the_learned_potential_A": [[-3.68, 7.78, 6.64], [1.79, 3.83, 6.64], [-0.26, 5.81, 7.24], [-2.69, 9.68, 7.57], [0.19, 3.94, 7.65], [-5.28, 7.67, 7.65], [2.72, 5.81, 7.56], [-0.13, 9.67, 7.71], [4.02, 7.59, 8.82], [-1.46, 11.76, 8.82], [1.2, 7.45, 9.25], [1.2, 4.15, 9.25], [-2.85, 9.67, 9.99], [-0.13, 13.55, 10.36], [-2.73, 11.6, 10.38], [-2.73, 7.75, 10.38], [0.06, 1.94, 10.34], [2.85, 5.8, 10.72], [-1.24, 8.04, 11.63], [-1.24, 11.31, 11.63], [-3.97, 8.03, 11.9], [1.5, 3.58, 11.9], [0.04, 5.8, 12.76], [-2.62, 9.68, 13.12], [-0.0, 3.87, 13.14], [0.0, 0.0, 13.14], [2.62, 5.8, 13.17], [-0.04, 9.68, 13.53], [3.97, 7.45, 14.39], [-1.5, 11.9, 14.39], [1.24, 7.45, 14.65], [1.24, 4.16, 14.65], [-2.78, 9.68, 15.52], [-0.11, 13.54, 15.87], [2.74, 3.87, 15.9], [-2.74, 7.74, 15.9], [0.11, 1.94, 15.93], [2.78, 5.8, 16.28], [-1.24, 8.03, 17.15], [-1.24, 11.32, 17.15], [-3.97, 8.03, 17.41], [1.5, 3.58, 17.41], [0.04, 5.8, 18.27], [-2.62, 9.68, 18.63], [-0.0, 3.87, 18.66], [0.0, 0.0, 18.66], [2.62, 5.8, 18.68], [-0.04, 9.68, 19.04], [4.01, 7.46, 19.93], [-1.47, 11.91, 19.93], [1.24, 7.58, 20.19], [1.25, 4.03, 20.15], [-2.46, 9.66, 21.23], [-0.03, 13.6, 21.41], [-2.71, 11.63, 21.38], [-2.72, 7.72, 21.38], [0.08, 1.94, 21.47], [2.58, 5.81, 21.65], [-1.38, 7.58, 22.99], [-1.29, 11.75, 22.78], [-4.02, 8.04, 22.78], [1.53, 3.56, 22.86], [0.28, 5.72, 24.0], [-2.65, 9.63, 24.01], [0.14, 3.81, 24.27], [-5.41, 7.77, 24.26], [2.8, 5.83, 24.04], [-0.26, 9.67, 23.92], [3.86, 7.67, 25.48], [1.95, 5.51, 26.33], [1.79, 7.78, 6.64], [1.79, 11.57, 6.64], [-0.26, 13.55, 7.24], [2.78, 9.68, 7.57], [0.19, 11.68, 7.65], [0.19, 7.67, 7.65], [-2.75, 5.81, 7.56], [-0.13, 1.93, 7.71], [-1.45, 7.59, 8.82], [-1.46, 4.02, 8.82], [-4.27, 7.45, 9.25], [1.2, 11.89, 9.25], [2.62, 9.67, 9.99], [-0.13, 5.81, 10.36], [-2.73, 3.86, 10.38], [2.74, 7.75, 10.38], [0.06, 9.68, 10.34], [-2.62, 5.8, 10.72], [4.23, 8.04, 11.63], [-1.24, 3.57, 11.63], [1.5, 8.03, 11.9], [1.5, 11.32, 11.9], [0.04, 13.54, 12.76], [2.85, 9.68, 13.12], [-0.0, 11.61, 13.14], [-0.0, 7.74, 13.14], [-2.85, 5.8, 13.17], [-0.04, 1.94, 13.53], [-1.5, 7.45, 14.39], [-1.5, 4.16, 14.39], [-4.23, 7.45, 14.65], [1.24, 11.9, 14.65], [2.69, 9.68, 15.52], [-0.11, 5.8, 15.87], [2.74, 11.61, 15.9], [2.74, 7.74, 15.9], [0.11, 9.68, 15.93], [-2.69, 5.8, 16.28], [4.23, 8.03, 17.15], [-1.24, 3.58, 17.15], [1.5, 8.03, 17.41], [1.5, 11.32, 17.41], [0.04, 13.54, 18.27], [2.85, 9.68, 18.63], [-0.0, 11.61, 18.66], [-0.0, 7.74, 18.66], [-2.85, 5.8, 18.68], [-0.04, 1.94, 19.04], [-1.41, 7.43, 20.0], [-1.53, 4.13, 19.85], [-4.17, 7.55, 20.1], [1.21, 11.77, 20.21], [2.75, 9.66, 21.24], [-0.02, 5.76, 21.49], [-2.7, 3.89, 21.37], [2.74, 7.71, 21.38], [0.11, 9.67, 21.45], [-2.86, 5.8, 21.65], [4.16, 7.79, 22.71], [-1.15, 3.78, 22.54], [1.51, 7.87, 23.07], [1.58, 11.45, 23.02], [0.21, 13.66, 23.88], [2.92, 9.66, 23.99], [0.04, 11.57, 24.17], [0.05, 7.75, 24.33], [-2.79, 5.82, 24.04], [-0.12, 1.9, 24.18], [-3.78, 7.75, 25.47], [-1.67, 3.92, 25.03], [0.01, 6.83, 38.16], [0.01, 10.41, 37.76], [1.83, 5.23, 37.12], [1.83, 8.5, 36.9], [1.83, 11.14, 36.3], [0.01, 6.64, 35.86], [0.01, 8.9, 35.09], [1.83, 4.27, 34.68], [1.83, 6.86, 34.02], [1.83, 10.22, 33.76], [0.01, 5.06, 33.15], [0.01, 8.22, 32.78], [0.01, 10.48, 31.96], [1.83, 5.9, 31.59], [1.82, 8.5, 30.96], [1.82, 11.83, 30.72], [0.02, 6.69, 30.05], [0.01, 9.85, 29.65], [1.83, 4.27, 28.88], [1.83, 7.63, 28.43], [1.83, 10.22, 27.88], [0.14, 5.7, 27.65], [0.02, 8.34, 26.84], [-0.04, 11.83, 26.54], [3.65, 6.83, 38.16], [-1.82, 2.67, 37.76], [0.01, 12.97, 37.12], [0.01, 0.76, 36.9], [0.01, 3.4, 36.3], [3.65, 6.64, 35.86], [3.65, 8.9, 35.09], [0.01, 12.01, 34.68], [0.01, 14.6, 34.02], [0.01, 2.48, 33.76], [-1.82, 12.8, 33.15], [3.65, 8.22, 32.78], [-1.82, 2.74, 31.96], [0.0, 13.64, 31.59], [-0.01, 0.74, 30.95], [0.02, 4.08, 30.72], [3.63, 6.69, 30.07], [3.63, 9.89, 29.67], [-0.0, 12.11, 28.88], [-0.02, 15.28, 28.46], [-0.04, 2.48, 27.96], [3.56, 5.69, 27.67], [3.69, 8.4, 27.02], [-1.85, 4.16, 26.68], [-3.64, 6.83, 38.16], [1.83, 2.67, 37.76], [-1.82, 5.23, 37.12], [-1.82, 8.5, 36.9], [-1.82, 11.14, 36.3], [-3.64, 6.64, 35.86], [-3.64, 8.9, 35.09], [-1.81, 4.27, 34.68], [-1.82, 6.86, 34.02], [-1.82, 10.22, 33.76], [1.83, 12.8, 33.15], [-3.64, 8.22, 32.78], [1.83, 2.74, 31.96], [-1.81, 5.9, 31.59], [-1.8, 8.47, 30.93], [-1.81, 11.82, 30.7], [-3.63, 6.69, 30.07], [-3.64, 9.79, 29.67], [-1.79, 4.46, 29.01], [-1.78, 7.55, 28.36], [-1.82, 10.18, 27.87], [-3.64, 5.71, 27.7], [-3.69, 8.4, 27.04], [1.79, 3.76, 26.41]], "relaxed_positions_A": [[-3.68, 7.78, 6.64], [1.79, 3.83, 6.64], [-0.26, 5.81, 7.24], [-2.69, 9.68, 7.57], [0.19, 3.94, 7.65], [-5.28, 7.67, 7.65], [2.72, 5.81, 7.56], [-0.13, 9.67, 7.71], [4.02, 7.59, 8.82], [-1.46, 11.76, 8.82], [1.2, 7.45, 9.25], [1.2, 4.15, 9.25], [-2.85, 9.67, 9.99], [-0.13, 13.55, 10.36], [-2.73, 11.6, 10.38], [-2.73, 7.75, 10.38], [0.06, 1.94, 10.34], [2.85, 5.8, 10.72], [-1.24, 8.04, 11.63], [-1.24, 11.31, 11.63], [-3.97, 8.03, 11.9], [1.5, 3.58, 11.9], [0.04, 5.8, 12.76], [-2.62, 9.68, 13.12], [0.0, 3.87, 13.14], [0.0, 0.0, 13.14], [2.62, 5.8, 13.17], [-0.04, 9.68, 13.53], [3.97, 7.45, 14.39], [-1.5, 11.9, 14.39], [1.24, 7.45, 14.65], [1.24, 4.16, 14.65], [-2.78, 9.68, 15.52], [-0.11, 13.54, 15.87], [2.74, 3.87, 15.9], [-2.74, 7.74, 15.9], [0.11, 1.94, 15.93], [2.78, 5.8, 16.28], [-1.24, 8.03, 17.15], [-1.24, 11.32, 17.15], [-3.97, 8.03, 17.41], [1.5, 3.58, 17.41], [0.04, 5.8, 18.27], [-2.62, 9.68, 18.63], [0.0, 3.87, 18.66], [0.0, 0.0, 18.66], [2.62, 5.8, 18.68], [-0.04, 9.68, 19.04], [4.0, 7.45, 19.91], [-1.51, 11.9, 19.86], [1.26, 7.56, 20.14], [1.22, 4.05, 20.17], [-2.56, 9.66, 21.16], [-0.05, 13.56, 21.39], [-2.71, 11.62, 21.38], [-2.72, 7.71, 21.38], [0.1, 1.93, 21.45], [2.62, 5.8, 21.63], [-1.35, 7.67, 22.78], [-1.23, 11.62, 22.62], [-4.03, 7.99, 22.83], [1.6, 3.59, 22.93], [0.29, 5.78, 23.96], [-2.61, 9.63, 24.05], [0.09, 3.82, 24.13], [-5.42, 7.76, 24.19], [2.76, 5.83, 24.03], [-0.2, 9.68, 24.06], [3.86, 7.65, 25.49], [1.93, 5.48, 26.34], [1.79, 7.78, 6.64], [1.79, 11.57, 6.64], [-0.26, 13.55, 7.24], [2.78, 9.68, 7.57], [0.19, 11.68, 7.65], [0.19, 7.67, 7.65], [-2.75, 5.81, 7.56], [-0.13, 1.93, 7.71], [-1.45, 7.59, 8.82], [-1.46, 4.02, 8.82], [-4.27, 7.45, 9.25], [1.2, 11.89, 9.25], [2.62, 9.67, 9.99], [-0.13, 5.81, 10.36], [-2.73, 3.86, 10.38], [2.74, 7.75, 10.38], [0.06, 9.68, 10.34], [-2.62, 5.8, 10.72], [4.23, 8.04, 11.63], [-1.24, 3.57, 11.63], [1.5, 8.03, 11.9], [1.5, 11.32, 11.9], [0.04, 13.54, 12.76], [2.85, 9.68, 13.12], [0.0, 11.61, 13.14], [0.0, 7.74, 13.14], [-2.85, 5.8, 13.17], [-0.04, 1.94, 13.53], [-1.5, 7.45, 14.39], [-1.5, 4.16, 14.39], [-4.23, 7.45, 14.65], [1.24, 11.9, 14.65], [2.69, 9.68, 15.52], [-0.11, 5.8, 15.87], [2.74, 11.61, 15.9], [2.74, 7.74, 15.9], [0.11, 9.68, 15.93], [-2.69, 5.8, 16.28], [4.23, 8.03, 17.15], [-1.24, 3.58, 17.15], [1.5, 8.03, 17.41], [1.5, 11.32, 17.41], [0.04, 13.54, 18.27], [2.85, 9.68, 18.63], [0.0, 11.61, 18.66], [0.0, 7.74, 18.66], [-2.85, 5.8, 18.68], [-0.04, 1.94, 19.04], [-1.45, 7.43, 19.93], [-1.54, 4.15, 19.83], [-4.2, 7.55, 20.11], [1.2, 11.78, 20.19], [2.85, 9.66, 21.15], [-0.03, 5.82, 21.44], [-2.7, 3.88, 21.37], [2.74, 7.72, 21.38], [0.1, 9.67, 21.49], [-2.86, 5.79, 21.64], [4.2, 7.77, 22.72], [-1.09, 3.82, 22.5], [1.52, 7.96, 22.89], [1.63, 11.37, 22.94], [0.22, 13.56, 23.88], [2.89, 9.64, 24.03], [0.03, 11.6, 24.14], [0.05, 7.75, 24.29], [-2.78, 5.86, 24.01], [-0.12, 1.91, 24.18], [-3.81, 7.73, 25.49], [-1.69, 3.96, 25.01], [-0.01, 6.8, 38.21], [-0.01, 10.38, 37.81], [1.81, 5.2, 37.16], [1.81, 8.47, 36.94], [1.81, 11.1, 36.35], [-0.01, 6.61, 35.91], [-0.01, 8.87, 35.14], [1.81, 4.24, 34.73], [1.81, 6.83, 34.07], [1.81, 10.18, 33.81], [-0.01, 5.03, 33.2], [-0.01, 8.19, 32.82], [-0.01, 10.45, 32.01], [1.81, 5.86, 31.6], [1.81, 8.5, 30.99], [1.8, 11.81, 30.73], [0.0, 6.7, 30.06], [-0.0, 9.87, 29.69], [1.82, 4.28, 28.88], [1.79, 7.66, 28.41], [1.83, 10.29, 27.9], [0.11, 5.76, 27.63], [0.02, 8.38, 26.83], [-0.08, 11.81, 26.57], [3.63, 6.8, 38.21], [-1.84, 2.64, 37.81], [-0.01, 12.94, 37.16], [-0.01, 0.73, 36.94], [-0.01, 3.36, 36.35], [3.63, 6.61, 35.91], [3.63, 8.87, 35.14], [-0.01, 11.98, 34.73], [-0.01, 14.57, 34.07], [-0.01, 2.44, 33.81], [-1.84, 12.77, 33.2], [3.63, 8.19, 32.82], [-1.83, 2.71, 32.01], [-0.01, 13.61, 31.6], [-0.02, 0.74, 30.97], [0.0, 4.07, 30.73], [3.61, 6.7, 30.07], [3.62, 9.89, 29.71], [-0.03, 12.11, 28.86], [-0.03, 15.3, 28.43], [-0.07, 2.52, 27.99], [3.54, 5.74, 27.67], [3.67, 8.44, 27.0], [-1.81, 4.19, 26.66], [-3.66, 6.8, 38.21], [1.81, 2.64, 37.81], [-1.84, 5.2, 37.16], [-1.84, 8.47, 36.94], [-1.84, 11.1, 36.35], [-3.66, 6.61, 35.91], [-3.66, 8.87, 35.14], [-1.83, 4.24, 34.73], [-1.84, 6.83, 34.07], [-1.84, 10.18, 33.81], [1.81, 12.77, 33.2], [-3.66, 8.19, 32.82], [1.81, 2.71, 32.01], [-1.83, 5.87, 31.6], [-1.82, 8.48, 30.97], [-1.84, 11.81, 30.71], [-3.64, 6.69, 30.08], [-3.66, 9.83, 29.7], [-1.82, 4.44, 28.98], [-1.79, 7.57, 28.33], [-1.83, 10.21, 27.9], [-3.65, 5.74, 27.71], [-3.7, 8.47, 27.02], [1.73, 3.75, 26.39]], "largest_force_eV_per_A": 0.05}, "notes_on_the_results": {"warnings": ["LaCrO₃'s bare levels, and so the dipole, are those of its partly filled plane, and may be far from a real surface's. So may the line-up, where the crystals hardly bond.", "The joined cell has rearranged, moving an atom of O in LaCrO₃ by 2.6 Å, and another search could end elsewhere.", "The crystals have begun to react or mix, and the values include that. These atoms have lost at least half of their shortest bonds to their own crystal, and are bonded to the other: 1 O of LaCrO₃ (from Cr to Si)."]}, "run_times": ["structure search with the learned potential PET-MAD and D3 (212 atoms): 618 s on 16 vCPUs (Intel Xeon).", "r²SCAN+rVV10 potentials and edges of a bulk crystal in our DFT code (20 atoms): 41 s on 16 vCPUs (Intel Xeon).", "HSE06 band edges of a bulk crystal in our DFT code (20 atoms): 23 s on 16 vCPUs (AMD EPYC).", "r²SCAN+rVV10 relaxation of a slab in our DFT code, 6 runs (72 to 212 atoms): 67 to 3,907 s each on 16 vCPUs (AMD EPYC).", "r²SCAN+rVV10 single point of a slab in our DFT code, 4 runs (140 to 212 atoms): 594 to 1,037 s each on 60 vCPUs (AMD EPYC, Intel Xeon).", "r²SCAN+rVV10 single point of a slab in our DFT code (72 atoms): 24 s on 16 vCPUs (AMD EPYC)."]}